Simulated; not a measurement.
{"film": "amorphous InGaZnO₄", "defect": "one F in place of an O", "series": "F atoms in place of O in amorphous InGaZnO₄, from site to site", "method": "Plane-wave PAW DFT in our DFT code, at the one k-point (¼, ¼, ¼) and at the film's own fixed lattice. r²SCAN found the structures, with the middle of a smooth cutoff at 330 eV in the searches and then at 540 eV. HSE06, DD-PBE0 and HISS are single points at those structures, at 510 eV. DD-PBE0 has 1/ε∞ = 0.276 of exact exchange, by the film's calculated ε∞, and HISS is a double range-separated hybrid. An even number of electrons was relaxed without spin, and then tested for a lower magnetic state in r²SCAN, but not in the hybrids. \"HSE06, relaxed\" is no single point, but has each structure converged again in HSE06. At each charge DFT relaxed starting structures about the site. Where a first round of those gave a form of the wanted sort, with an even number of electrons, a learned potential proposed more. The lowest form of that sort was taken, which needn't be the lowest in the cell. Where hops were searched, it then settled, step by step, into any lower minimum that it reaches with its charge kept, either over less than 0.2 eV or, if that minimum is no hop away, by a way no higher than its lowest hop. The film wasn't annealed about it. At +1 it's the ion F⁻ at the chosen O's site, or within 2.5 Å of it. At −1, r²SCAN searched for a form that traps two further electrons on metals, of which one lies within 4.2 Å of that site or of the ion. Where there is none, or the level (+1/−1) lies over the conduction edge, it's a shallow donor as far as this search shows, and any such trap is at most metastable. Its starts had the ion at or beside its site, so that form and level are for an ion that has had no time to diffuse away. Parting into a neutral vacancy and a distant ion is often lower, and is estimated apart, where both were calculated. That adds the vacancy's formation energy to that of the added ion that is its cell's lowest in r²SCAN, with no interaction or barrier. Charge 0 wasn't searched, since all three traps of one electron that we tested gave it to the band in a larger cell. A hop moves the defect by over 1.5 Å, or changes which anions are bonded to each other. It keeps its charge all the way, and in r²SCAN has a barrier back of at least 0.15 eV. Ways on which the charge leaves for a band weren't aimed at, and don't count. A move of under 2.5 Å counts only if the ion both loses a metal and gains one. Changing places with an O was hardly searched. A hop may only cross the void that it's in, and leaving that can take several times as much, so the lowest doesn't show how mobile it is. Its hops were aimed at places between the film's atoms. Most leave its own site vacant, though an O may move in. Those by way of a second vacancy, which may be far lower, weren't searched. A hop's barrier is r²SCAN's highest saddle over the start, with no zero-point energy or correction for images. Where it has several, those within 0.1 eV of that one were tested too, and some lower ones, as where its prefactor is large. Its rate adds the waiting time over any of them that lengthens the wait by a quarter or more in some method. An untested one may still be the slowest. A rate is along that one way, and counts no time in any minimum but the start. A hop's end may fall further. A single hop may be undone, so these aren't the activation energies of diffusion. Climbing-image nudged elastic bands (NEBs) ran towards the likeliest neighbouring minima. A saddle was sought at each hump, and any that converged was relaxed down both sides, until saddles, or NEBs with no hump, joined the two ends, or a few rounds had run. The lowest hops found are given, with each sort of end in turn. Rates are from harmonic transition-state theory with quantum modes and no thermal expansion, times Skodje and Truhlar's tunnelling factor for a parabolic barrier. A prefactor is one saddle's rate divided by exp(−barrier/kT), so it includes the zero-point energy, which the barrier leaves out. Every method's rate has r²SCAN's prefactor, in which any other mode within 15 cm⁻¹ of zero counts as 15. The modes are the whole cell's, at the lower cutoff. Structures and charges are r²SCAN's. A way that was still unjoined after a few rounds of NEBs was dropped, unless those put it under every joined hop, in which case more were run. In, Ga and Zn count as bonded to O, F or N within 2.65, 2.35 and 2.5 Å, and to Cl within 0.35 more. Two anions are bonded within 2.1 Å, or 2.3 with Cl. A metal's count of O leaves out an added O₂. Its bond to O is broken or made if it passes that length by 0.15 Å on both sides.", "film's_making": "The film is modelled by 8 cubic, periodic and stoichiometric cells of 168 atoms, with no surface and no hydrogen of their own. A learned potential cooled each from a melt, at 10 K/ps from 1,900 to 700 K, at no pressure. r²SCAN relaxed the cells to zero pressure, though a cube keeps a shear stress of about 1 GPa, and aged them: it put a vacancy (neutral, and +2) or a proton at each O, or a hydride beside each metal atom, relaxed, undid that and relaxed again, and kept any form that was over 0.04 eV lower with no O–O or metal–metal bond. A wider search can still find lower ones. A sputtered or ALD film isn't made so, and its structure may differ.", "known_errors": "At 14 sites of seven such defects in two compositions, r²SCAN's search was repeated with about twice the starts and paths. Two, of F and Cl in an O's place, found lower starts and hadn't ended. Of the others' 14 lowest barriers, eight stayed within 0.05 eV, and six fell, by 3 to 23%, so a lower hop is often missed. Converged again in cells four times as large, in r²SCAN at the lower cutoff, 13 barriers moved by 0.06 eV (root mean square; 4% of their mean), and one of them by about 20%. Another, which moves 26 atoms, didn't converge there. At the same structures, 94 r²SCAN barriers, none of them O₂'s, differed in VASP by 0.05 eV (root mean square; 4% of their mean), and the oxide ion's by 9%. Against the RPA at the same structures, 131 barriers of F, Cl, N₂ and the oxide ion differed by 8% in r²SCAN, 4% in HSE06, 5% in DD-PBE0 and 14% in HISS (root mean squares, over their mean of 1.3 eV). These defects' prefactors weren't tested, and nor was the harmonic approximation.", "lab_check": "We know of no measured barrier or rate that is surely this defect's, so these values are unchecked.", "cell": {"atoms": "In24 Ga24 Zn24 O96", "side_Å": 12.75, "film's_density_g/cm³": 5.84}, "site": "cell 6, site 119 (In3Zn), an O that was chosen at random, apart from its cell's others", "charges": [{"charge": "+1", "start": {"it_is": "a fluoride ion", "its_anions": [{"atom": "F", "its_metals_(and_how_many_O_each_has)": "Zn at 2.01 Å (3 O), In at 2.28 Å (5 O), In at 2.31 Å (5 O), In at 2.58 Å (5 O)", "Bader_charge_e": -0.81}]}, "search": "18 relaxations at neighbouring places, 13 NEBs and 13 saddles, some of which may be the same", "hops": [{"hop": "F moves to another place", "its_move_Å": 2.23, "its_metals": {"kept": "InZn", "lost": "In2", "gained": "In"}, "from_its_site_at_the_start_and_the_end_Å": [0.1, 2.4], "an_O_ends_within_1_Å_of_where_it_was": true, "saddles_on_the_way": 1, "film's_change": {"furthest_move": "O by 2.51 Å", "move_over_0.5_Å": "6 O, 1 F, 3 Zn, 1 In and 1 Ga", "bonds_broken": "4 In–O, 2 Ga–O and 4 Zn–O", "bonds_made": "6 In–O, 1 Ga–O and 1 Zn–O"}, "saddle": {"its_unstable_mode_moves_most": "O", "its_anions": [{"atom": "F", "its_metals_(and_how_many_O_each_has)": "Zn at 2.00 Å (3 O), In at 2.15 Å (5 O), In at 2.44 Å (5 O)", "Bader_charge_e": -0.8}], "moving_O's_metals": "Zn at 1.82 Å (3 O), In at 2.01 Å (5 O), Ga at 2.29 Å (5 O)", "atoms_within_3.5_Å_of_the_moving_O_xyz": "O 0.00 0.00 0.00; Zn -1.09 -0.28 1.43; In 0.44 1.71 -0.96; Ga 0.70 -2.18 -0.03; O 2.23 -1.21 -0.01; O -0.54 -2.20 1.41; Ga 2.27 -0.15 1.55; F -2.79 -0.26 0.37; O 0.81 0.66 -2.78; O -0.01 -2.55 -1.69; O 1.40 1.27 2.46; O -1.42 2.40 -1.72; In -1.69 -1.62 -2.33", "imaginary_wavenumber_cm⁻¹": 132}, "end": {"it_is": "a fluoride ion", "its_anions": [{"atom": "F", "its_metals_(and_how_many_O_each_has)": "Zn at 2.03 Å (4 O), In at 2.36 Å (6 O), In at 2.41 Å (5 O)", "Bader_charge_e": -0.81}]}, "end_over_the_start_eV": {"r²SCAN": 0.46, "HSE06": 0.48, "DD-PBE0": 0.46, "HISS": 0.36, "HSE06, relaxed": 0.48}, "barrier_eV": {"r²SCAN": 2.12, "HSE06": 2.15, "DD-PBE0": 2.16, "HISS": 2.16, "HSE06, relaxed": 2.15}, "barrier's_range_across_methods": {"eV": 0.05, "percent_of_their_mean": 2}, "zero-point_change_eV": 0.01, "rates": {"100 °C": {"prefactor_THz": 89.0, "log10_of_the_rate_per_second": {"r²SCAN": -14.7, "HSE06": -15.1, "DD-PBE0": -15.2, "HISS": -15.3, "HSE06, relaxed": -15.1}, "range_in_decades": 0.6}, "250 °C": {"prefactor_THz": 110.0, "log10_of_the_rate_per_second": {"r²SCAN": -6.4, "HSE06": -6.7, "DD-PBE0": -6.7, "HISS": -6.8, "HSE06, relaxed": -6.6}, "range_in_decades": 0.4}, "400 °C": {"prefactor_THz": 120.0, "log10_of_the_rate_per_second": {"r²SCAN": -1.8, "HSE06": -2.0, "DD-PBE0": -2.1, "HISS": -2.1, "HSE06, relaxed": -2.0}, "range_in_decades": 0.3}}}], "barriers_of_the_other_hops_that_were_found,_in_r²SCAN_at_the_lower_cutoff_eV": [2.8, 3.07, 3.1, 3.21]}], "note_on_the_runs": "A run of rough relaxations has up to four, with the time of all and the steps of the longest.", "run_times": ["rough r²SCAN relaxations of a search, in our DFT code, 5 runs (168 atoms): 416 to 967 s each on 4 vCPUs (AMD EPYC, Intel Xeon).", "rough r²SCAN bands, with their saddles and descents, in our DFT code, 13 runs (168 atoms): 300 to 4,401 s each on 4 vCPUs (AMD EPYC, Intel Xeon).", "r²SCAN saddle search and single point, in our DFT code (168 atoms): 238 s on 8 vCPUs (AMD EPYC).", "single points in HSE06, DD-PBE0, HISS, with the search for lower states, in our DFT code, 2 runs (168 atoms): 44 to 51 s each on one H100.", "HSE06 saddle search and single point, in our DFT code (168 atoms): 42 s on one H100.", "r²SCAN relaxation and single point, in our DFT code (168 atoms): 208 s on 8 vCPUs (AMD EPYC).", "HSE06 relaxation and single point, in our DFT code (168 atoms): 27 s on one H100.", "the whole cell's rough r²SCAN force constants, by finite differences, in our DFT code, 2 runs (168 atoms): 216 to 250 s each on one H100."]}